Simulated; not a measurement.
{"formula": "Y3AgGeS7", "space_group": "P6_3", "property": "orbital make-up of the electronic states", "method": {"name": "r²SCAN, with Löwdin's projections of the states", "program": "our DFT code", "known_error": "In our tests on 61 crystals, our DFT code and VASP agreed within 0.05 eV on a centre and 1 point on a share nine times in ten, but another choice of orbitals often changes a share by 10 to 60% of itself, and typically moves a centre by 0.1 eV, or by 0.3 for an early metal's d and 0.7 for a metal's p."}, "notes": ["Our DFT code projects the states on free atoms' orbitals, made orthogonal by Löwdin's method, and our own script averages over energy, so counts and shares are approximate.", "A shell's centre is the mean energy of the middle 80% of its filled states, over all its element's atoms, and its marks are the means around their 10% and 90% points. Its count includes its share of the bonds, so a formally empty shell has one too.", "Energies are from the valence-band top, and states are counted down to −12 eV, or −17 for Y 4d, Ge 4s, Ge 4p and S 3p. A shell may have gaps between its marks, so its centre is a mean and needn't be a level. Weight in a distant band can pull a mark far out, and the centre too.", "The shares of the highest filled and the lowest empty state are means over any states that are degenerate with them. Those within 0.3 eV can differ, since a flatter band nearby can outweigh that state.", "The rest of the states lies in shells that aren't named, such as most elements' outer s, or in no orbital, as between the atoms. Most metals' empty p shells aren't projected on, so their neighbours' counts and shares take in part of that weight.", "The d shell of Y is wide enough to take in part of the neighbours' states, so its weight in the filled states can be too high.", "The remaining notes are on the crystal's structure and ground state.", "r²SCAN puts Cu's and Ag's filled d levels too high, so such a compound's gap is typically 0.6 to 1.1 eV too narrow, and can close."], "structure": {"cell": {"a": 10.01, "c": 5.786}, "sites": [["Ag", "2a", 0, 0, 0], ["Y", "6c", 0.133, 0.3612, 0.3988], ["Ge", "2b", "1/3", "2/3", 0.8139], ["S", "2b", "1/3", "2/3", 0.1921], ["S", "6c", 0.1023, 0.5811, 0.6526], ["S", "6c", 0.1067, 0.2746, 0.9381]], "relaxed_in": "r²SCAN", "starting_structure": "a guess, made by putting other elements into another crystal's structure, and relaxing or resizing it with learned potentials"}, "values": {"filled_shells": {"Ag 4d": {"electrons_per_atom": 9.7, "centre_eV": -3.88, "lower_mark_eV": -4.8, "upper_mark_eV": -1.4}, "Y 4d": {"electrons_per_atom": 1.7, "centre_eV": null, "lower_mark_eV": null, "upper_mark_eV": -0.9}, "Ge 4s": {"electrons_per_atom": 1.2, "centre_eV": -10.11, "lower_mark_eV": -14.3, "upper_mark_eV": -6.1}, "Ge 4p": {"electrons_per_atom": 2.2, "centre_eV": null, "lower_mark_eV": null, "upper_mark_eV": -2.5}, "S 3p": {"electrons_per_atom": 4.7, "centre_eV": -2.46, "lower_mark_eV": -4.8, "upper_mark_eV": -0.7}}, "shares_within_0.3_eV_of_the_valence_band_top_percent": {"S 3p": 79, "Ag 4d": 11, "Y 4d": 7, "the rest": 3}, "shares_within_0.3_eV_of_the_conduction_band_bottom_percent": {"Y 4d": 49, "S 3p": 22, "Ge 4s": 14, "Ge 4p": 1, "the rest": 13}, "shares_of_the_highest_filled_state_percent": {"S 3p": 82, "Ag 4d": 11, "Y 4d": 4, "Ge 4p": 1, "the rest": 3}, "shares_of_the_lowest_empty_state_percent": {"S 3p": 31, "Ge 4s": 25, "Y 4d": 24, "Ge 4p": 2, "the rest": 18}}, "ground_state": {"method": "r²SCAN", "program": "our DFT code", "energy_above_hull_meV_per_atom": 14, "magnetic_order": "none"}, "notes_on_the_results": {"notes": ["Part of Y 4d lies far down, among the s bands, which pull its lower mark down to −11.7 eV, and can pull its centre too, which comes out at −3.48 eV, so neither is given as a value.", "Part of Ge 4p lies far down, among the s bands, which pull its lower mark down to −12.7 eV, and can pull its centre too, which comes out at −6.67 eV, so neither is given as a value."]}, "run_times": {"this_property": ["Our DFT code, r²SCAN single point with density of states (24 atoms, 45 k-points, 490-point k-mesh for the density of states): 61 s on 16 vCPUs (AMD EPYC)."]}}